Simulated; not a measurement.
{"series": "Thermal ALD from Ni(PF3)4 and SiHCl3 and then H2", "what_changes": "the film or its face", "about": "These values are gathered from the members' own records, and the series may have further members that aren't given here. A pair of members is compared in the methods that have both. The methods disagree on it if two put it in opposite orders, each by more than any stated margin, and it's otherwise too close to tell if one is within that margin. Signs are counted likewise. A percentage is null where the mean size is within the margin. Agreement between methods doesn't show that they're right.", "quantities": [{"quantity": "the width of the film's window of self-limited growth up to 400 °C, in K (25 for each temperature in it)", "methods_and_checks": ["Our own mean-field simulations of thermal ALD on one face of the film, every 25 °C from 50 to 650 °C, with rate constants from plane-wave DFT: rev-vdW-DF2's structures and vibrations, and each functional's single points. Doses are 10 Pa of the precursor for 2 s and 100 Pa of each co-reactant for 10 s. optB88-vdW is close kin to rev-vdW-DF2, and RPBE has no dispersion, which can give a molecule a false barrier to landing. The model has only the film's own surface and buries free carbon only where a quantity says so, so it can miss the decomposition that ends a real window. It assumes that by-products never return, so that an uphill cycle can run, that a dose of Si or B limits itself, and that just one layer of a compound film can react in a cycle, and mixes freely. It also assumes that H and a co-reactant's own species don't crowd the precursor's, though in DFT's layers they do. Many windows rest on that, so a note gives rev-vdW-DF2's value with shared crowding where it differs. Each cycle has its own list of steps, whose choice can change a carbon-bearing precursor's growth hundreds of times, and decide whether there is any. A full layer can jam, since a step's products need their whole size in it, which can give a false lack of growth. Growth can be very sensitive to those sizes: making one residue 7% smaller cut one cycle's a hundredfold, and giving fragments that differ only in H their own sizes, in place of one, moved some onsets by over 200 K, in several functionals alike. Growth counts as the film's where it's near its composition, the precursor doesn't go on depositing with its residues, and no one foreign solid stays favoured, with over one atom a nm² of its foreign elements on the face, through all the doses (in unlimited growth, the precursor's) of the last cycle, or of most of the last ones where they swing. One usually is after some dose, so a real film may be impure. Growth doesn't count as self-limited where a longer dose of the precursor, or of a co-reactant with Al or Zn, was found to raise the deposit steeply, to several layers. All four functionals put every checked deposition from a halide, a carbonyl or RuO4 too far uphill, by about half of its enthalpy's mean size, so a lack of growth, or etching, may be false even where they agree. This model missed our pass mark against published processes (70% of each outcome right, and temperatures within 50 K, better than guessing their median and 75% in order). So did an earlier version, whose cases guided its changes. It ran at its own doses, on flat faces, and is fitted to no case, but wasn't built blind to any. Growth counted, self-limited or not, at any temperature that the paper tried, unless one foreign solid stayed favoured. The figures are rev-vdW-DF2's. Its new cases are too few for a pass. Of 6 processes that grew the metal, it grew it in 3, but all of those are just old cases with one more dose. In 6 that grew an oxide or a nitride, it grew no metal, but nothing else either. For 7 precursors, its temperatures of decomposition were a mean 219 K from the published ones (42% of the absolute temperature; +162 K with its sign), or 120 K (23%; +40 K) if their carbon can become graphite, against 85 K for guessing their median. Many of the published ones are only upper bounds, and one is disputed. On the old cases, which are no test of the changes, it grew the metal in 19 of the 24 that did (RPBE in 4, and rev-vdW-DF2 in 2 if every adsorbate crowds every other), and wrongly in 3 of the 11 that didn't. It was off by 78 K (16%; +58 K) in 18 lowest reported temperatures of growth, against 47 K for guessing, and by 267 K (50%; +255 K) in 8 of decomposition, or 126 K (24%; +37 K) with graphite, against 86 K. Temperatures outside 50 to 650 °C count as those ends, and without graphite 9 of the 15 precursors didn't decompose below 650 °C. Most of the processes that grew the metal burn the ligands of Ru, Rh or Ir, and none confirms the model's growth from a chloride, or of a silicide or an aluminide. The model also missed our pass mark on published processes for Co, Cu, Ni, Pt, W and four nitrides, with no silicide or aluminide among them. They were listed beforehand, but the model was then changed after runs on closely related cycles, and a few weren't calculated. In rev-vdW-DF2 it grew the metal in 13 of 15 that did (7 if every adsorbate crowds every other, and 4 in RPBE), though two of those were only a Cu precursor's own decomposition. The count stayed at 13 until more of nitrogen's steps were added, which made it 14, but that came after these results had been seen, so the gain is no test. It grew the metal in just 2 of 12 more that had been set aside as poorer tests. It grew a conducting nitride in 2 of 10 that did, and only from 450 °C. Of 28 that gave an oxide, another nitride or nothing, it wrongly grew the conductor in 11 (4 with that crowding), and nothing in 14. With O₂ or O₃ as the only co-reactant, all 12 processes of Co, Cu, Ni and W really gave oxides, but it gave the metal in 7. It was off by a mean 122 K (23% of the absolute temperature; +89 K with its sign) in 11 lowest reported temperatures of growth, most of all on the nitrides, against 79 K for guessing their median. In 11 temperatures of decomposition, many only bounds and none on Cu or Ni, it was off by 264 K (51%; +264 K), or 135 K (26%; +84 K) with graphite, against 66 K. Those figures count as 650 °C the 2 that didn't grow below that, and the 7 that didn't decompose (1 with graphite)."], "members": [{"member": "NiSi(010)", "note": "Near or below the simulated amounts of Ni*, DFT's layers rebuild the face or react, so their saturation is unsure, and a real face may go on reacting.", "rev-vdW-DF2": 0.0, "r²SCAN+rVV10": 0.0, "optB88-vdW": 0.0, "RPBE": 0.0}, {"member": "NiSi(111)", "rev-vdW-DF2": 0.0, "r²SCAN+rVV10": 0.0, "optB88-vdW": 0.0, "RPBE": 0.0}, {"member": "NiSi₂(111)", "note": "Near or below the simulated amounts of Cl*, DFT's layers rebuild the face or react, so their saturation is unsure, and a real face may go on reacting.", "rev-vdW-DF2": 0.0, "r²SCAN+rVV10": 0.0, "optB88-vdW": 0.0, "RPBE": 0.0}, {"member": "δ-Ni₂Si(100)", "note": "Any metal from the precursor by itself grows at this compound face's rates, though it would soon cover the face, so such growth may be false. Growth counts as self-limited at 125 °C in optB88-vdW, though it's unlimited at a lower temperature. Only thresholds tell the two apart, so it may still rise in step with the dose. Up to 400 °C the film is etched as NiCl2 in only some functionals (300 to 400 °C in RPBE), so that may be their error. At 300 °C that gas's vapour pressure is about 1e-2 Pa in rev-vdW-DF2, 1e-7 Pa in r²SCAN+rVV10, 1e-4 Pa in optB88-vdW and 1e8 Pa in RPBE.", "rev-vdW-DF2": 0.0, "r²SCAN+rVV10": 0.0, "optB88-vdW": 0.0, "RPBE": 0.0}], "agreement": {"margin": 25.0, "all methods but RPBE": {"on_each_member's_sign": {"agree": 0, "disagree": 0, "too_close_to_tell": 4}, "on_each_pair's_order": {"agree": 0, "disagree": 0, "too_close_to_tell": 6}}, "all methods": {"on_each_member's_sign": {"agree": 0, "disagree": 0, "too_close_to_tell": 4}, "on_each_pair's_order": {"agree": 0, "disagree": 0, "too_close_to_tell": 6}}, "r²SCAN+rVV10 against rev-vdW-DF2": {"on_each_member's_sign": {"agree": 0, "disagree": 0, "too_close_to_tell": 4}, "on_each_pair's_order": {"agree": 0, "disagree": 0, "too_close_to_tell": 6}, "mean_difference": 0.0, "mean_absolute_difference_as_percent_of_the_mean_size": null, "mean_absolute_difference_in_changes_between_members_as_percent_of_their_mean_size": null}, "optB88-vdW against rev-vdW-DF2": {"on_each_member's_sign": {"agree": 0, "disagree": 0, "too_close_to_tell": 4}, "on_each_pair's_order": {"agree": 0, "disagree": 0, "too_close_to_tell": 6}, "mean_difference": 0.0, "mean_absolute_difference_as_percent_of_the_mean_size": null, "mean_absolute_difference_in_changes_between_members_as_percent_of_their_mean_size": null}, "RPBE against rev-vdW-DF2": {"on_each_member's_sign": {"agree": 0, "disagree": 0, "too_close_to_tell": 4}, "on_each_pair's_order": {"agree": 0, "disagree": 0, "too_close_to_tell": 6}, "mean_difference": 0.0, "mean_absolute_difference_as_percent_of_the_mean_size": null, "mean_absolute_difference_in_changes_between_members_as_percent_of_their_mean_size": null}}}]}